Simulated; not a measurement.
{"film": "amorphous InGaZnO₄", "defect": "one added Cl", "series": "Added Cl atoms in amorphous InGaZnO₄, from site to site", "method": "Plane-wave PAW DFT in our DFT code, at the one k-point (¼, ¼, ¼) and at the film's own fixed lattice. r²SCAN found the structures, with the middle of a smooth cutoff at 330 eV in the searches and then at 540 eV. HSE06, DD-PBE0 and HISS are single points at those structures, at 510 eV. DD-PBE0 has 1/ε∞ = 0.276 of exact exchange, by the film's calculated ε∞, and HISS is a double range-separated hybrid. An even number of electrons was relaxed without spin, and then tested for a lower magnetic state in r²SCAN, but not in the hybrids. \"HSE06, relaxed\" is no single point, but has each structure converged again in HSE06. At each charge DFT relaxed starting structures about the site. Where a first round of those gave a form of the wanted sort, with an even number of electrons, a learned potential proposed more. The lowest form of that sort was taken, which needn't be the lowest in the cell. Where hops were searched, it then settled, step by step, into any lower minimum that it reaches with its charge kept, either over less than 0.2 eV or, if that minimum is no hop away, by a way no higher than its lowest hop. The film wasn't annealed about it. Only the ion Cl⁻ was searched, between the film's atoms or in the place of an O that it pushes out. The first starts lay within about 3.5 Å of the chosen O, and were followed wherever they relaxed to. A hop moves the defect by over 1.5 Å, or changes which anions are bonded to each other. It keeps its charge all the way, and in r²SCAN has a barrier back of at least 0.15 eV. Ways on which the charge leaves for a band weren't aimed at, and don't count. A move of under 2.5 Å counts only if the ion both loses a metal and gains one. Changing places with an O was hardly searched. A hop may only cross the void that it's in, and leaving that can take several times as much, so the lowest doesn't show how mobile it is. A hop's barrier is r²SCAN's highest saddle over the start, with no zero-point energy or correction for images. Where it has several, those within 0.1 eV of that one were tested too, and some lower ones, as where its prefactor is large. Its rate adds the waiting time over any of them that lengthens the wait by a quarter or more in some method. An untested one may still be the slowest. A rate is along that one way, and counts no time in any minimum but the start. A hop's end may fall further. A single hop may be undone, so these aren't the activation energies of diffusion. Climbing-image nudged elastic bands (NEBs) ran towards the likeliest neighbouring minima. A saddle was sought at each hump, and any that converged was relaxed down both sides, until saddles, or NEBs with no hump, joined the two ends, or a few rounds had run. The lowest hops found are given, with each sort of end in turn. Rates are from harmonic transition-state theory with quantum modes and no thermal expansion, times Skodje and Truhlar's tunnelling factor for a parabolic barrier. A prefactor is one saddle's rate divided by exp(−barrier/kT), so it includes the zero-point energy, which the barrier leaves out. Every method's rate has r²SCAN's prefactor, in which any other mode within 15 cm⁻¹ of zero counts as 15. The modes are the whole cell's, at the lower cutoff. Structures and charges are r²SCAN's. A way that was still unjoined after a few rounds of NEBs was dropped, unless those put it under every joined hop, in which case more were run. In, Ga and Zn count as bonded to O, F or N within 2.65, 2.35 and 2.5 Å, and to Cl within 0.35 more. Two anions are bonded within 2.1 Å, or 2.3 with Cl. A metal's count of O leaves out an added O₂. Its bond to O is broken or made if it passes that length by 0.15 Å on both sides.", "film's_making": "The film is modelled by 8 cubic, periodic and stoichiometric cells of 168 atoms, with no surface and no hydrogen of their own. A learned potential cooled each from a melt, at 10 K/ps from 1,900 to 700 K, at no pressure. r²SCAN relaxed the cells to zero pressure, though a cube keeps a shear stress of about 1 GPa, and aged them: it put a vacancy (neutral, and +2) or a proton at each O, or a hydride beside each metal atom, relaxed, undid that and relaxed again, and kept any form that was over 0.04 eV lower with no O–O or metal–metal bond. A wider search can still find lower ones. A sputtered or ALD film isn't made so, and its structure may differ.", "known_errors": "At 14 sites of seven such defects in two compositions, r²SCAN's search was repeated with about twice the starts and paths. Two, of F and Cl in an O's place, found lower starts and hadn't ended. Of the others' 14 lowest barriers, eight stayed within 0.05 eV, and six fell, by 3 to 23%, so a lower hop is often missed. Converged again in cells four times as large, in r²SCAN at the lower cutoff, 13 barriers moved by 0.06 eV (root mean square; 4% of their mean), and one of them by about 20%. Another, which moves 26 atoms, didn't converge there. At the same structures, 94 r²SCAN barriers, none of them O₂'s, differed in VASP by 0.05 eV (root mean square; 4% of their mean), and the oxide ion's by 9%. Against the RPA at the same structures, 131 barriers of F, Cl, N₂ and the oxide ion differed by 8% in r²SCAN, 4% in HSE06, 5% in DD-PBE0 and 14% in HISS (root mean squares, over their mean of 1.3 eV). These defects' prefactors weren't tested, and nor was the harmonic approximation.", "lab_check": "We know of no measured barrier or rate that is surely this defect's, so these values are unchecked.", "cell": {"atoms": "In24 Ga24 Zn24 O96", "side_Å": 12.85, "film's_density_g/cm³": 5.84}, "site": "cell 7, site 117, an O that was chosen at random, apart from its cell's others", "charges": [{"charge": "−1", "start": {"it_is": "a chloride ion", "its_anions": [{"atom": "Cl", "its_metals_(and_how_many_O_each_has)": "In at 2.47 Å (4 O), In at 2.68 Å (5 O), Zn at 2.70 Å (4 O), In at 2.82 Å (4 O)", "Bader_charge_e": -0.66}]}, "search": "21 relaxations at neighbouring places, 33 NEBs and 17 saddles, some of which may be the same", "hops": [{"hop": "Cl moves to another place", "its_move_Å": 3.62, "its_metals": {"kept": "none", "lost": "In3Zn", "gained": "In2Ga"}, "saddles_on_the_way": 3, "film's_change": {"furthest_move": "Cl by 3.62 Å", "move_over_0.5_Å": "1 Cl, 5 O, 3 In and 1 Zn", "bonds_broken": "4 In–O, 2 Ga–O and 2 Zn–O", "bonds_made": "6 In–O and 3 Zn–O"}, "saddle": {"its_unstable_mode_moves_most": "Cl", "its_anions": [{"atom": "Cl", "its_metals_(and_how_many_O_each_has)": "In at 2.65 Å (5 O), Zn at 2.77 Å (4 O), In at 2.98 Å (5 O)", "Bader_charge_e": -0.72}], "atoms_within_3.5_Å_of_the_moving_Cl_xyz": "Cl 0.00 0.00 0.00; In 2.60 -0.19 -0.47; Zn -1.98 0.51 1.87; O -0.69 -2.72 0.24; O -0.69 1.94 1.99; O -2.88 -0.17 0.30; O 1.89 1.32 -1.81; O 1.60 -1.57 -1.89; In 0.57 0.00 -2.92; Ga -2.33 -1.89 -0.02; In 1.31 1.49 2.32; O 2.68 1.49 0.84; Zn 0.78 -3.09 -1.02; Ga -1.03 3.19 0.67", "imaginary_wavenumber_cm⁻¹": 69}, "end": {"it_is": "a chloride ion", "its_anions": [{"atom": "Cl", "its_metals_(and_how_many_O_each_has)": "In at 2.57 Å (5 O), Ga at 2.60 Å (4 O), In at 2.64 Å (5 O)", "Bader_charge_e": -0.68}]}, "end_over_the_start_eV": {"r²SCAN": 0.76, "HSE06": 0.74, "DD-PBE0": 0.74, "HISS": 0.72, "HSE06, relaxed": 0.75}, "barrier_eV": {"r²SCAN": 1.1, "HSE06": 1.16, "DD-PBE0": 1.18, "HISS": 1.27, "HSE06, relaxed": 1.14}, "barrier's_range_across_methods": {"eV": 0.17, "percent_of_their_mean": 14}, "zero-point_change_eV": -0.02, "rates": {"100 °C": {"prefactor_THz": 5.6, "log10_of_the_rate_per_second": {"r²SCAN": -2.1, "HSE06": -2.9, "DD-PBE0": -3.2, "HISS": -4.4, "HSE06, relaxed": -2.7}, "range_in_decades": 2.3}, "250 °C": {"prefactor_THz": 5.4, "log10_of_the_rate_per_second": {"r²SCAN": 2.1, "HSE06": 1.5, "DD-PBE0": 1.4, "HISS": 0.5, "HSE06, relaxed": 1.7}, "range_in_decades": 1.6}, "400 °C": {"prefactor_THz": 5.3, "log10_of_the_rate_per_second": {"r²SCAN": 4.5, "HSE06": 4.0, "DD-PBE0": 3.9, "HISS": 3.2, "HSE06, relaxed": 4.2}, "range_in_decades": 1.3}}}, {"hop": "Cl moves to another place", "its_move_Å": 3.89, "its_metals": {"kept": "In", "lost": "In2Zn", "gained": "In3"}, "saddles_on_the_way": 3, "film's_change": {"furthest_move": "Cl by 3.89 Å", "move_over_0.5_Å": "1 Cl, 16 O, 6 In and 3 Zn", "bonds_broken": "5 In–O, 2 Ga–O and 2 Zn–O", "bonds_made": "5 In–O and 6 Zn–O"}, "saddle": {"its_unstable_mode_moves_most": "O", "its_anions": [{"atom": "Cl", "its_metals_(and_how_many_O_each_has)": "In at 2.55 Å (4 O), Zn at 2.75 Å (4 O), In at 2.84 Å (5 O), In at 2.90 Å (5 O)", "Bader_charge_e": -0.69}], "moving_O's_metals": "In at 2.04 Å (6 O), In at 2.06 Å (5 O), Zn at 2.06 Å (5 O), Zn at 2.38 Å (4 O)", "atoms_within_3.5_Å_of_the_moving_O_xyz": "O 0.00 0.00 0.00; In -0.67 1.12 -1.56; In -0.62 -1.58 1.16; Zn 1.57 -0.87 -1.01; Zn -0.99 1.64 1.41; O -0.71 0.06 2.53; O 2.60 0.45 0.04; O 1.00 -2.50 -0.05; O -0.32 2.71 -0.03; O 0.81 0.04 -2.75; Cl -2.90 -0.06 0.40; In 2.03 1.00 1.89; O -1.87 -0.29 -2.76; O -1.81 -2.91 -0.08", "imaginary_wavenumber_cm⁻¹": 48}, "end": {"it_is": "a chloride ion", "its_anions": [{"atom": "Cl", "its_metals_(and_how_many_O_each_has)": "In at 2.64 Å (4 O), In at 2.81 Å (5 O), In at 2.81 Å (5 O), In at 2.82 Å (6 O)", "Bader_charge_e": -0.7}]}, "end_over_the_start_eV": {"r²SCAN": 1.45, "HSE06": 1.39, "DD-PBE0": 1.37, "HISS": 1.37, "HSE06, relaxed": 1.38}, "barrier_eV": {"r²SCAN": 1.85, "HSE06": 1.84, "DD-PBE0": 1.85, "HISS": 1.93, "HSE06, relaxed": 1.82}, "barrier's_range_across_methods": {"eV": 0.12, "percent_of_their_mean": 6}, "zero-point_change_eV": 0.0, "rates": {"100 °C": {"prefactor_THz": 22.0, "log10_of_the_rate_per_second": {"r²SCAN": -11.6, "HSE06": -11.5, "DD-PBE0": -11.6, "HISS": -12.8, "HSE06, relaxed": -11.2}, "range_in_decades": 1.6}, "250 °C": {"prefactor_THz": 24.0, "log10_of_the_rate_per_second": {"r²SCAN": -4.4, "HSE06": -4.3, "DD-PBE0": -4.4, "HISS": -5.2, "HSE06, relaxed": -4.1}, "range_in_decades": 1.1}, "400 °C": {"prefactor_THz": 25.0, "log10_of_the_rate_per_second": {"r²SCAN": -0.4, "HSE06": -0.4, "DD-PBE0": -0.4, "HISS": -1.1, "HSE06, relaxed": -0.2}, "range_in_decades": 0.9}}, "notes": ["Much of the cell rearranges on the way, so its barrier and prefactor may depend strongly on the cell's size."]}], "barriers_of_the_other_hops_that_were_found,_in_r²SCAN_at_the_lower_cutoff_eV": [2.35]}], "note_on_the_runs": "A run of rough relaxations has up to four, with the time of all and the steps of the longest.", "run_times": ["rough r²SCAN relaxations of a search, in our DFT code, 6 runs (169 atoms): 142 to 1,784 s each on 4 vCPUs (AMD EPYC, Intel Xeon).", "rough r²SCAN bands, with their saddles and descents, in our DFT code, 33 runs (169 atoms): 236 to 8,996 s each on 4 vCPUs (AMD EPYC, AMD EPYC 9755, Intel Xeon).", "r²SCAN saddle search and single point, in our DFT code, 2 runs (169 atoms): 266 to 379 s each on 8 vCPUs (AMD EPYC 9755).", "single points in HSE06, DD-PBE0, HISS, with the search for lower states, in our DFT code, 4 runs (169 atoms): 39 to 42 s each on one H100.", "HSE06 saddle search and single point, in our DFT code, 2 runs (169 atoms): 36 to 39 s each on one H100.", "r²SCAN relaxation and single point, in our DFT code, 2 runs (169 atoms): 197 to 277 s each on 8 vCPUs (AMD EPYC 9755).", "HSE06 relaxation and single point, in our DFT code, 2 runs (169 atoms): 24 s each on one H100.", "the whole cell's rough r²SCAN force constants, by finite differences, in our DFT code, 3 runs (169 atoms): 173 to 217 s each on one H100."]}